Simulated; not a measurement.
{"formula": "NaRaScSi2O7", "space_group": "P2_1/m", "property": "Bader charges", "method": {"name": "r²SCAN, with Bader's analysis of the density", "program": "our DFT code", "known_error": "In our tests on over 100 crystals, our DFT code's and VASP's mean charges of an element differed by 0.01 e in the median, and by about 0.3 e at most, in perchlorates, where our DFT code's match a calculation with all the electrons."}, "notes": ["Sites are numbered by element in the order of the structure's list, and are given only where an element's atoms differ by 0.05 e or more.", "A Bader charge is not an oxidation state: in a salt it's usually smaller, and in an alloy it also counts how the atoms share the space.", "Our own script averages the atoms' charges, and gives any maximum of the density on a bond between two like atoms of a non-metal or metalloid to those atoms.", "The values leave out spin–orbit coupling.", "The remaining notes are on the crystal's structure and ground state.", "Nearly all the compounds of Ra from which the hull is built are copies of like elements' compounds, so a missing competing phase is likelier than usual.", "The gap in r²SCAN is typically 20 to 30% too narrow, by our tests."], "values": {"mean_charges_e": {"Na": 0.9, "Ra": 1.66, "Sc": 2.18, "Si": 3.31, "O": -1.62}, "charges_of_unlike_sites_e": {"O1": -1.71, "O2": -1.61, "O3": -1.6, "O4": -1.62, "O5": -1.6}, "mean_basin_volumes_Å3": {"Na": 9.6, "Ra": 25.7, "Sc": 8.3, "Si": 2.8, "O": 16.3}}, "structure": {"cell": {"a": 6.936, "b": 5.678, "c": 8.866, "beta": 109.44}, "sites": [["Na", "2e", 0.222, 0.25, 0.0091], ["Ra", "2e", 0.2094, 0.25, 0.5395], ["Sc", "2e", 0.7991, 0.25, 0.7354], ["Si", "2e", 0.5489, 0.25, 0.3168], ["Si", "2e", 0.8604, 0.25, 0.1564], ["O", "2e", 0.6195, 0.25, 0.1549], ["O", "2e", 0.7522, 0.25, 0.476], ["O", "2e", 0.8631, 0.25, 0.9757], ["O", "4f", 0.033, 0.51, 0.7514], ["O", "4f", 0.4143, 0.0159, 0.3079]], "relaxed_in": "r²SCAN", "starting_structure": "a guess, made by putting other elements into another crystal's structure, with its cell estimated from like compounds, by learned potentials and a fit to DFT's volumes"}, "ground_state": {"method": "r²SCAN", "program": "our DFT code", "energy_above_hull_meV_per_atom": 1, "magnetic_order": "none"}, "run_times": {"this_property": ["Our DFT code, r²SCAN single point with Bader charges (24 atoms, 120 k-points): 26 s on 16 vCPUs (Intel Xeon)."]}}